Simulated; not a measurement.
{"formula": "Zr3Pt12Al", "space_group": "P4/mmm", "property": "plasma frequency and Fermi velocity", "method": {"name": "r²SCAN", "program": "The DFT code and BoltzTraP2 26.3.1", "known_error": "In our tests on 28 metals, its plasma frequencies missed the measured ones by 13% in the median and were mostly too high, most of all in the magnets Fe and FeSn, at 1.7 and 2.6 times the measured."}, "notes": ["BoltzTraP2 interpolated the bands from 1309 irreducible k-points. The sums over the Fermi surface are at 300 K, without spin–orbit coupling. The plasma frequency is Drude's, unscreened. All electrons are taken to have one mean free path λ, which isn't calculated. Correlations that make electrons heavier are left out."], "structure": {"cell": {"a": 3.999, "c": 15.89}, "sites": [["Zr", "1a", 0, 0, 0], ["Zr", "2g", 0, 0, 0.2559], ["Pt", "1c", 0.5, 0.5, 0], ["Pt", "1d", 0.5, 0.5, 0.5], ["Pt", "2h", 0.5, 0.5, 0.2534], ["Pt", "4i", 0, 0.5, 0.1268], ["Pt", "4i", 0, 0.5, 0.3799], ["Al", "1b", 0, 0, 0.5]], "relaxed_in": "r²SCAN", "starting_structure": "a guess, made by putting other elements into a known structure and scaling its cell"}, "values": {"plasma_frequency_eV": 2.47, "rms_fermi_velocity_1e5_m_per_s": 3.64, "resistivity_times_mean_free_path_1e-16_ohm_m2": 33.5, "lowest_plasma_frequency_eV": 2.2, "highest_plasma_frequency_eV": 2.6, "resistivity_times_mean_free_path_along_best_axis_1e-16_ohm_m2": 30.8, "resistivity_times_mean_free_path_along_worst_axis_1e-16_ohm_m2": 40.5}, "ground_state": {"method": "r²SCAN", "program": "dft", "energy_above_hull_meV_per_atom": 1, "magnetic_order": "none"}, "notes_on_the_results": {"notes": ["The plasma frequency is 2.60 eV in the ab plane and 2.20 along c, with a root mean square of 2.47. On their own k-mesh, these sums have 0.28 states per eV and atom at the Fermi level.", "The resistivity times λ is 30.8 × 10⁻¹⁶ Ω m² in the ab plane and 40.5 along c, with a harmonic mean of 33.5."]}, "run_times": {"this_property": ["r²SCAN single point with band energies, 10 runs (16 atoms, 196 k-points): from 8 s (bands at 98 k-points) to 83 s (bands at 655 k-points) on 16 vCPUs, summing to 6.9 min.", "BoltzTraP2, band interpolation and Boltzmann transport, 5 runs (16 atoms, 11 bands): from 3 s (40 irreducible k-points) to 12 s (1,309 irreducible k-points) on 4 vCPUs (AMD EPYC), summing to 27 s.", "Together these used 1.9 vCPU-hours."]}}